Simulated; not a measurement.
{"series": "Adsorption of trimethylsilyl compounds, Me3SiX, on amorphous Si₃N₄ with 4.3 NH₂ and 4.3 NH per nm², beyond DFT", "what_changes": "the group X", "about": "These values are gathered from the members' own records, and the series may have further members that aren't given here. A pair of members is compared in the methods that have both. The methods disagree on it if two put it in opposite orders, each by more than any stated margin, and it's otherwise too close to tell if one is within that margin. Signs are counted likewise. A percentage is null where the mean size is within the margin. Agreement between methods doesn't show that they're right.", "quantities": [{"quantity": "adsorption energy, in eV", "methods_and_checks": ["Plane-wave PAW DFT, with one adsorbate in a periodic slab's cell. A learned potential proposed the poses, r²SCAN+rVV10 relaxed the best, and the other functionals took its lowest structure, which they relaxed again on metals and left as it was elsewhere, so another form may be lower in them. Each value is for the lowest structure found in which the adsorbate stays whole, counted from the clean slab and the free adsorbate, and is negative for binding. A member that reacted in every start, or in effect in its lowest structure, is missing. Reactions weren't searched for and no barrier was calculated, so a member with no remark on a lower product may be only metastable too. Members can also differ in their cell, as each one's coverage shows, and unlike surfaces in their slab's thickness and in how fully they're ended. The methods beyond DFT are single points on r²SCAN+rVV10's structures. The RPA takes the whole slab and PBEsol's orbitals, and rSE adds renormalised single excitations. A CCSD(T)-corrected value is RPA+rSE's on the slab, or failing that r²SCAN+rVV10's, plus CCSD(T)'s difference from it on a capped cluster."], "members": [{"member": "SiMe3Cl", "note": "0.9 per nm²; no bond to the surface; counted from a metastable form of the clean slab; in r²SCAN+rVV10 its class is unchecked against measurements; in CCSD(T) its class is unchecked against measurements", "CCSD(T)-corrected": -0.47, "RPA+rSE": -0.49, "RPA": -0.39, "r²SCAN+rVV10": -0.53, "rev-vdW-DF2": -0.48, "RPBE-D3": -0.57, "HSE06-D3": -0.63, "ωB97M-V": -0.59}, {"member": "SiMe3(OMe)", "note": "0.9 per nm²; hydrogen-bonded; counted from a metastable form of the clean slab; in r²SCAN+rVV10 its class is unchecked against measurements; in CCSD(T) its class is unchecked against measurements; a value beyond DFT has a doubt", "CCSD(T)-corrected": -0.56, "RPA+rSE": -0.63, "RPA": -0.48, "r²SCAN+rVV10": -0.69, "rev-vdW-DF2": -0.61, "RPBE-D3": -0.7, "HSE06-D3": -0.76, "ωB97M-V": -0.77}, {"member": "SiMe3(NMe2)", "note": "0.9 per nm²; hydrogen-bonded; counted from a metastable form of the clean slab; in r²SCAN+rVV10 its class is unchecked against measurements; in CCSD(T) its class is unchecked against measurements; a value beyond DFT has a doubt", "CCSD(T)-corrected": -0.6, "RPA+rSE": -0.64, "RPA": -0.48, "r²SCAN+rVV10": -0.71, "rev-vdW-DF2": -0.64, "RPBE-D3": -0.74, "HSE06-D3": -0.76, "ωB97M-V": -0.78}], "agreement": {"margin": 0.05, "all methods": {"on_each_member's_sign": {"agree": 3, "disagree": 0}, "on_each_pair's_order": {"agree": 2, "disagree": 0, "too_close_to_tell": 1}}, "RPA+rSE against CCSD(T)-corrected": {"on_each_member's_sign": {"agree": 3, "disagree": 0}, "on_each_pair's_order": {"agree": 2, "disagree": 0, "too_close_to_tell": 1}, "mean_difference": -0.0433, "mean_absolute_difference_as_percent_of_the_mean_size": 8.0, "mean_absolute_difference_in_changes_between_members_as_percent_of_their_mean_size": 38.5}, "RPA against CCSD(T)-corrected": {"on_each_member's_sign": {"agree": 3, "disagree": 0}, "on_each_pair's_order": {"agree": 2, "disagree": 0, "too_close_to_tell": 1}, "mean_difference": 0.0933, "mean_absolute_difference_as_percent_of_the_mean_size": 17.2, "mean_absolute_difference_in_changes_between_members_as_percent_of_their_mean_size": 30.8}, "r²SCAN+rVV10 against CCSD(T)-corrected": {"on_each_member's_sign": {"agree": 3, "disagree": 0}, "on_each_pair's_order": {"agree": 2, "disagree": 0, "too_close_to_tell": 1}, "mean_difference": -0.1, "mean_absolute_difference_as_percent_of_the_mean_size": 18.4, "mean_absolute_difference_in_changes_between_members_as_percent_of_their_mean_size": 53.8}, "rev-vdW-DF2 against CCSD(T)-corrected": {"on_each_member's_sign": {"agree": 3, "disagree": 0}, "on_each_pair's_order": {"agree": 2, "disagree": 0, "too_close_to_tell": 1}, "mean_difference": -0.0333, "mean_absolute_difference_as_percent_of_the_mean_size": 6.1, "mean_absolute_difference_in_changes_between_members_as_percent_of_their_mean_size": 30.8}, "RPBE-D3 against CCSD(T)-corrected": {"on_each_member's_sign": {"agree": 3, "disagree": 0}, "on_each_pair's_order": {"agree": 2, "disagree": 0, "too_close_to_tell": 1}, "mean_difference": -0.127, "mean_absolute_difference_as_percent_of_the_mean_size": 23.3, "mean_absolute_difference_in_changes_between_members_as_percent_of_their_mean_size": 30.8}, "HSE06-D3 against CCSD(T)-corrected": {"on_each_member's_sign": {"agree": 3, "disagree": 0}, "on_each_pair's_order": {"agree": 2, "disagree": 0, "too_close_to_tell": 1}, "mean_difference": -0.173, "mean_absolute_difference_as_percent_of_the_mean_size": 31.9, "mean_absolute_difference_in_changes_between_members_as_percent_of_their_mean_size": 30.8}, "ωB97M-V against CCSD(T)-corrected": {"on_each_member's_sign": {"agree": 3, "disagree": 0}, "on_each_pair's_order": {"agree": 2, "disagree": 0, "too_close_to_tell": 1}, "mean_difference": -0.17, "mean_absolute_difference_as_percent_of_the_mean_size": 31.3, "mean_absolute_difference_in_changes_between_members_as_percent_of_their_mean_size": 69.2}}}]}